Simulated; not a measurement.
{"formula": "CsTl2AtF2", "space_group": "P2_1/m", "property": "orbital make-up of the electronic states", "method": {"name": "r²SCAN+rVV10, with Löwdin's projections of the states", "program": "our DFT code", "known_error": "In our tests on 61 crystals, our DFT code and VASP agreed within 0.05 eV on a centre and 1 point on a share nine times in ten, but another choice of orbitals often changes a share by 10 to 60% of itself, and typically moves a centre by 0.1 eV, or by 0.3 for an early metal's d and 0.7 for a metal's p."}, "notes": ["Our DFT code projects the states on free atoms' orbitals, made orthogonal by Löwdin's method, and our own script averages over energy, so counts and shares are approximate.", "A shell's centre is the mean energy of the middle 80% of its filled states, over all its element's atoms, and its marks are the means around their 10% and 90% points. Its count includes its share of the bonds, so a formally empty shell has one too.", "What a shell has below the lowest energy that is counted, as in the 2s bands of N, O and F, is left out, so its count can be short.", "Energies are from the valence-band top, and states are counted down to −12 eV, or −17 for Cs 5p and Tl 6s. A shell may have gaps between its marks, so its centre is a mean and needn't be a level. Weight in a distant band can pull a mark far out, and the centre too.", "The shares of the highest filled and the lowest empty state are means over any states that are degenerate with them. Those within 0.3 eV can differ, since a flatter band nearby can outweigh that state.", "The rest of the states lies in shells that aren't named, such as most elements' outer s, or in no orbital, as between the atoms. Most metals' empty p shells aren't projected on, so their neighbours' counts and shares take in part of that weight.", "The empty d shell of Cs isn't projected on, so the other atoms' shares take in part of that weight.", "These states are calculated without spin–orbit coupling, which would split At 6p, Cs 5p and Tl 6p.", "The remaining notes are on the crystal's structure and ground state.", "Nearly all the compounds of At from which the hull is built are copies of like elements' compounds, so a missing competing phase is likelier than usual.", "Spin–orbit coupling, left out unless a result names it, is strong in At. In our r²SCAN tests it raised four astatides' formation energies by 0.2 eV per At atom, lowered KAtF₄'s by as much, and narrowed the astatides' gaps by up to 0.9 eV.", "Without spin–orbit coupling, the gap in r²SCAN+rVV10 of a halide of Tl or Pb is typically about 10% too narrow.", "With spin–orbit coupling a gap in r²SCAN+rVV10 is usually too narrow, so it needn't be nearer the real one than the gap without."], "caution": "The crystal's structure or ground state is in some doubt; see the notes after the results.", "structure": {"cell": {"a": 7.197, "b": 6.739, "c": 7.619, "beta": 96.31}, "sites": [["Cs", "2e", 0.157, 0.25, 0.4629], ["Tl", "2e", 0.107, 0.25, 0.9716], ["Tl", "2e", 0.6126, 0.25, 0.2082], ["At", "2e", 0.6544, 0.25, 0.7548], ["F", "4f", 0.1281, 0.5192, 0.7561]], "relaxed_in": "r²SCAN+rVV10", "starting_structure": "a guess, made by putting other elements into another crystal's structure, with its cell estimated from like compounds, by learned potentials and a fit to DFT's volumes"}, "values": {"filled_shells": {"Cs 5p": {"electrons_per_atom": 5.9, "centre_eV": -7.2, "lower_mark_eV": -7.4, "upper_mark_eV": -6.1}, "Tl 6s": {"electrons_per_atom": 1.8, "centre_eV": -3.57, "lower_mark_eV": -5.4, "upper_mark_eV": -0.6}, "Tl 6p": {"electrons_per_atom": 0.7, "centre_eV": -2.52, "lower_mark_eV": -5.7, "upper_mark_eV": -0.8}, "At 6p": {"electrons_per_atom": 5.3, "centre_eV": -0.95, "lower_mark_eV": -2.3, "upper_mark_eV": -0.3}, "F 2p": {"electrons_per_atom": 5.7, "centre_eV": -3.12, "lower_mark_eV": -5.0, "upper_mark_eV": -2.0}}, "shares_within_0.3_eV_of_the_valence_band_top_percent": {"At 6p": 68, "Tl 6s": 21, "F 2p": 6, "Tl 6p": 3, "the rest": 2}, "shares_within_0.3_eV_of_the_conduction_band_bottom_percent": {"Tl 6p": 76, "At 6p": 5, "F 2p": 4, "Tl 6s": 2, "the rest": 14}, "shares_of_the_highest_filled_state_percent": {"At 6p": 67, "Tl 6s": 24, "F 2p": 7, "Tl 6p": 1, "the rest": 1}, "shares_of_the_lowest_empty_state_percent": {"Tl 6p": 76, "F 2p": 5, "At 6p": 2, "the rest": 17}}, "ground_state": {"method": "r²SCAN+rVV10", "program": "our DFT code", "energy_above_hull_meV_per_atom": 4, "magnetic_order": "none"}, "notes_on_the_results": {"notes": ["The highest energy at which Cs 5p holds most of the states is −6.92 eV, and the next band begins 1.35 eV above that.", "The remaining notes are on the crystal's structure and ground state.", "The crystal's relaxation moved far from the starting structure."]}, "run_times": {"this_property": ["Our DFT code, r²SCAN+rVV10 single point with density of states (12 atoms, 4×4×4 k-mesh, 576-point k-mesh for the density of states): 1.7 min on 16 vCPUs (Intel Xeon)."]}}